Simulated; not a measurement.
{"material": "P4/nmm TaMoN(001) on I4₁/a SrAu₂O₄(101)", "family": "metals on semiconductors and insulators", "design": {"substrate": "SrAu2O4", "film": "TaMoN", "fit": 1}, "method": "One abrupt interface between two stoichiometric slabs in vacuum, at 0 K, with the film strained to the substrate. Indices are on the axes of each space group's standard setting. Each crystal was relaxed beforehand in r²SCAN+rVV10 in VASP. The learned potential PET-MAD ranked its faces and endings, and with D3 chose the arrangement, and but for magnetic metals and some other magnets set the film's thinning and inner displacements and each slab's far face, which DFT holds as they are. r²SCAN+rVV10 in our DFT code (PAW, 480 eV, dipole correction) relaxed up to 6 Å on each side of the interface, and the same atoms of each slab alone, for up to three pairs of endings. The values are those of the pair with the highest work of separation less the cost of its two cuts, which is the potential's less what the bare slabs gain in DFT. Band edges are those of the unstrained bulk crystals in HSE06, plus any spin–orbit shift from r²SCAN in VASP, lined up by the atoms' potentials in each slab's middle, and followed to the interface along any field there.", "check_against_measurements": {"summary": "The barriers were compared with published measurements on 249 pairs, whatever face was measured and with a pair's two barriers related by its measured gap, and were 0.45 eV off for electrons and 0.53 for holes (root mean square), with the largest misses on wide gaps. Their differences between two substrates under one metal beat predicting none, though for electrons only narrowly without the gaps of over 5 eV, but those between two metals on one substrate didn't: they were 0.44 eV off against 0.38, though 70% of those measured at 0.2 eV or more had the right sign. The works were compared with those of 62 pairs, mostly from liquid drops on ceramics or glass and then raised by 28% (the median by which the solid metals' calculated surface energies exceed their liquids' measured surface tensions), and were 0.76 J/m² too high on average, most of all on nitrides, SiC and diamond, and their differences were worse than predicting none (1.04 against 0.54 J/m²). The dipole is unchecked. Where two metals' barriers were calculated to differ by 0.65 eV or more, the measured difference was typically a third of that, so a ranking of metals is the calculation's, and may not hold in real contacts. The 25 electron barriers that were calculated at 0.6 eV or less, with 1.5 eV or more for holes, were 0.5 eV too low on average. About a fifth of the library was added after this comparison: most of its magnets, ordered alloys and semimetals, every crystal of over 24 atoms, and those with Pr, Nd or a noble gas. Eleven electron barriers with those metals, seven of them Cr's, were then 0.77 eV off, or 0.43 without Cr on BN, which was 2.2 eV too low. Three more were stopped unfinished.", "properties": {"electron barrier": {"bar": "missed, with an error in a change of substrate of 0.63 eV, against a bar of 0.40 and 1.31 for predicting no change", "least_change_taken_as_resolved": "0.65 eV"}, "hole barrier": {"bar": "missed, with an error in a change of substrate of 0.80 eV, against a bar of 0.40 and 1.71 for predicting no change", "least_change_taken_as_resolved": "0.8 eV"}}, "failed": {"a barrier's change between two metals on one substrate": "an error of 0.44 eV, against a bar of 0.40 and 0.38 for predicting no change", "work of separation": "an error in a change of 1.04 J/m², against a bar of 0.45 and 0.54 for predicting no change"}}, "known_limit": "Against measurements of liquid metals on crystals with a gap, this method's works of separation did worse than predicting no change. They are those of ideal, clean faces, and can be many times the measured ones, above all on diamond, SiC and nitrides. Our DFT code often warns that a k-mesh, which is shifted off Γ, lacks the crystal's symmetry. For 107 bulk crystals with that warning, the HSE06 gaps were within 0.1 eV of VASP's. Its effect on the slabs is untested.", "warnings": ["Nothing tests how far the two crystals would react in time, or whether this interface could be grown. Other faces, endings or oxygen contents can give very different values."], "caution": "Some of these results are doubtful; see the notes after them.", "substrate": {"formula": "SrAu2O4", "space_group": "I4_1/a", "lattice_lengths_A": [6.176, 6.176, 10.201], "face": "(101)", "cells_in_the_ending": 2, "outer_planes_before_relaxing": "Au, Sr₂O₄ at 0.8 Å, O₂ at 1.5 Å, Au₆O₄ at 2.6 Å", "on_the_relaxed_bare_face": "each element's outermost atom lies at a depth of 0.0 Å for Au, 0.2 Å for O and 0.4 Å for Sr", "hse06_gap_eV": 3.13, "r2scan_rvv10_gap_without_spin_orbit_coupling_eV": 1.93, "spin_orbit_coupling_included": true, "bare_ionisation_energy_eV": 6.17, "bare_electron_affinity_eV": 3.04}, "film": {"formula": "TaMoN", "space_group": "P4/nmm", "lattice_lengths_A": [3.072, 3.072, 7.81], "face": "(001)", "cells_in_the_ending": 1, "outer_planes_before_relaxing": "N, Ta at 0.3 Å, Mo at 2.2 Å", "on_the_relaxed_bare_face": "each element's outermost atom lies at a depth of 0.0 Å for N, 0.4 Å for Ta and 2.2 Å for Mo", "note": "The lattice lengths are the unstrained crystal's, and the bare levels the strained film's.", "bare_work_function_eV": 2.65}, "fit": "8 cells of TaMoN(001) on 2 of SrAu₂O₄(101), with [1-20] along [1-1-1], in 73.6 Å² and 208 atoms; the film is strained by +0.5% and −2.9% in the plane and +0.9% along its normal", "values": {"electron_barrier_eV": 0.96, "hole_barrier_eV": 2.17, "work_of_separation_J_per_m2": 2.77, "shortest_distance_across_A": 1.81, "interface_dipole_eV": -1.35}, "standard_errors": {"electron_barrier_eV": 0.11, "hole_barrier_eV": 0.11, "interface_dipole_eV": 0.11}, "definitions": {"electron_barrier_eV": "The substrate's conduction edge less the Fermi level.", "hole_barrier_eV": "The Fermi level less the substrate's valence edge.", "work_of_separation_J_per_m2": "The energy to part the interface into two relaxed slabs, with the film still strained.", "shortest_distance_across_A": "The shortest distance between an atom of the substrate and one of the film.", "interface_dipole_eV": "How far joining raises the film's levels against the substrate's, from where a common vacuum level puts them.", "standard_errors": "Rough allowances for tied endings, a field in a slab, charge in r²SCAN's bands or a semimetal's gap on the k-mesh. They aren't statistical, and leave out the method's own error."}, "search": ["the learned potential PET-MAD, with D3's dispersion, relaxed 32 placings of 2 pairs of endings, and has a work of separation of 2.72 J/m² for this one", "SrAu₂O₄(101) is made neutral by a partly filled outer plane, and ends, before relaxing and in 2 cells of its face, in Au, Sr₂O₄ at 0.8 Å, O₂ at 1.5 Å, Au₆O₄ at 2.6 Å", "TaMoN ends, before relaxing and in one cell of its face, in N, Ta at 0.3 Å, Mo at 2.2 Å"], "other_endings": ["in the same DFT with SrAu₂O₄ ending in O, Au at 0.9 Å, Sr₂O₃ at 1.7 Å, O₂ at 2.5 Å, which ranks 1.01 J/m² behind: electron barrier 1.47 eV, hole barrier 1.66 eV, dipole −2.28 eV and work of separation 1.68 J/m², with a bare ionisation energy of 6.59 eV for SrAu₂O₄ and Ta–O nearest across (its joined cell's furthest atom, of O, moved 2.11 Å; less sure, for states deep in a bare slab's gap, a rearranged joined cell and the start of a reaction or of mixing)"], "bonding": "shortest distance across 1.81 Å (Ta–O, the film's atom first); contacts within 1.17 times their covalent radii and 0.7 Å of both atoms' shortest: Ta–O 8.1 per nm² at 1.81–1.94 Å, Ta–Au 2.7 per nm² at 2.75–2.82 Å, N–Sr 2.7 per nm² at 2.94–2.96 Å", "structure": {"cell_A": [[3.088, 5.962, 0.0], [-9.263, 5.962, 0.0], [0.0, 0.0, 50.4]], "symbols": "Au Sr Sr O O O O O O O O Au Au Au Au Au Au O O O O O O O O Sr Sr Au Au Sr Sr O O O O O O O O Au Au Au Au Au Au O O O O O O O O Sr Sr Au Au Sr Sr O O O O O O O O Au Au Au Au Au Au O O O O O O O O Sr Sr Au Au Sr Sr O O O O O O O O Au Au Au Au Au Au O O O O O O O O Sr Sr Au N Ta Mo Mo Ta N N Ta Mo Mo Ta N N Ta Mo Mo Ta N N Ta Mo Mo Ta N N Ta Mo Mo Ta N N Ta Mo Mo Ta N N Ta Mo Mo Ta N N Ta Mo Mo Ta N N Ta Mo Mo Ta N N Ta Mo Mo Ta N N Ta Mo Mo Ta N N Ta Mo Mo Ta N N Ta Mo Mo Ta N N Ta Mo Mo Ta N N Ta Mo Mo Ta N N Ta Mo Mo Ta N", "substrate_atoms": 112, "positions_from_the_learned_potential_A": [[-0.2, 6.24, 7.2], [-3.06, 9.03, 7.67], [0.18, 2.86, 7.66], [-5.22, 5.34, 7.65], [1.48, 5.25, 7.4], [-1.97, 6.84, 7.86], [-7.82, 6.84, 7.97], [-2.05, 4.0, 8.44], [-5.16, 10.0, 8.46], [-1.27, 1.63, 9.3], [-4.41, 7.59, 9.35], [-7.69, 5.66, 9.5], [-3.03, 2.6, 9.48], [-4.6, 5.59, 9.46], [-1.64, 5.65, 9.51], [-6.12, 8.58, 9.49], [1.69, 5.58, 9.39], [-4.76, 3.61, 9.67], [1.42, 3.63, 9.64], [-7.07, 7.2, 10.61], [-0.94, 7.19, 10.59], [-1.34, 4.57, 11.19], [-4.43, 10.52, 11.21], [-4.0, 5.85, 11.4], [2.13, 5.84, 11.37], [-3.1, 8.29, 11.46], [0.0, 2.32, 11.46], [-3.09, 4.24, 12.13], [-6.17, 10.19, 12.12], [-6.18, 6.11, 12.78], [0.0, 6.11, 12.78], [-5.25, 8.56, 12.87], [-2.17, 2.6, 12.87], [-4.84, 3.88, 13.06], [1.34, 3.88, 13.06], [-2.17, 7.23, 13.67], [-8.34, 7.23, 13.67], [-1.34, 4.83, 14.64], [-4.43, 10.8, 14.64], [-7.72, 8.8, 14.76], [-3.09, 5.82, 14.76], [-4.63, 8.8, 14.76], [-1.54, 8.8, 14.76], [-6.18, 11.78, 14.76], [-1.54, 2.84, 14.76], [-4.84, 6.81, 14.89], [1.34, 6.81, 14.89], [2.17, 4.41, 15.86], [-4.01, 4.41, 15.86], [-1.34, 7.76, 16.47], [-7.52, 7.76, 16.47], [-4.01, 9.04, 16.66], [-0.92, 3.08, 16.66], [-6.18, 5.53, 16.75], [-0.0, 5.53, 16.75], [-3.09, 7.42, 17.41], [-0.0, 1.46, 17.41], [-6.18, 9.31, 18.07], [-3.09, 3.35, 18.07], [-8.34, 5.8, 18.15], [-2.17, 5.8, 18.15], [-4.84, 7.08, 18.34], [1.34, 7.08, 18.34], [-5.25, 4.47, 18.95], [0.92, 4.47, 18.95], [-1.34, 8.03, 19.92], [-7.52, 8.03, 19.92], [1.54, 6.04, 20.05], [-3.09, 9.02, 20.05], [-7.72, 6.04, 20.05], [-4.63, 6.04, 20.05], [-0.0, 3.06, 20.05], [-1.54, 6.04, 20.05], [-4.84, 10.0, 20.18], [-1.75, 4.04, 20.18], [-0.92, 1.64, 21.14], [-4.01, 7.61, 21.14], [-4.43, 5.0, 21.75], [1.75, 5.0, 21.75], [-7.1, 6.28, 21.95], [-0.92, 6.28, 21.95], [-6.18, 8.73, 22.03], [-3.09, 2.76, 22.03], [-6.07, 4.86, 22.93], [0.03, 4.64, 22.7], [0.1, 0.5, 23.18], [-3.19, 6.36, 23.32], [1.02, 3.06, 23.47], [-4.54, 4.18, 24.06], [-4.78, 10.27, 23.76], [-1.73, 4.19, 23.54], [-4.93, 6.9, 24.96], [-1.72, 1.62, 24.54], [-4.84, 5.26, 27.3], [1.4, 5.08, 25.43], [-1.72, 3.43, 25.37], [-6.28, 6.22, 26.25], [1.38, 3.07, 25.41], [-4.81, 9.57, 25.64], [-0.15, 6.43, 25.09], [-4.66, 3.56, 25.93], [-7.76, 7.06, 25.19], [-1.62, 7.77, 24.85], [-1.64, 5.32, 25.93], [-7.68, 5.62, 27.63], [-4.78, 8.73, 27.54], [-1.67, 2.67, 27.38], [1.38, 2.7, 27.46], [-1.61, 8.51, 27.67], [-0.33, 0.68, 26.72], [-3.24, 6.98, 26.71], [-0.06, 5.37, 27.56], [-4.76, 5.58, 43.2], [-6.31, 4.09, 42.84], [-4.76, 5.59, 40.99], [-6.31, 4.1, 39.48], [-4.76, 5.59, 37.64], [-6.3, 4.1, 37.3], [-4.76, 5.59, 35.37], [-6.3, 4.1, 35.02], [-4.77, 5.59, 33.17], [-6.3, 4.09, 31.64], [-4.78, 5.53, 29.62], [-6.3, 4.07, 29.53], [-4.76, 8.56, 43.2], [-6.31, 7.07, 42.84], [-4.76, 8.57, 40.99], [-6.31, 7.08, 39.48], [-4.76, 8.57, 37.64], [-6.3, 7.08, 37.3], [-4.76, 8.57, 35.37], [-6.3, 7.08, 35.02], [-4.77, 8.56, 33.16], [-6.3, 7.08, 31.61], [-4.78, 8.61, 29.39], [-6.27, 7.08, 29.46], [-7.85, 5.58, 43.2], [-6.31, 10.06, 42.84], [-7.85, 5.59, 40.99], [-6.31, 10.06, 39.48], [-7.85, 5.59, 37.64], [-6.3, 10.06, 37.3], [-7.85, 5.59, 35.37], [-6.3, 10.06, 35.02], [-7.85, 5.59, 33.16], [-6.28, 10.03, 31.64], [-7.82, 5.59, 29.54], [-6.34, 10.09, 29.47], [-7.85, 8.56, 43.2], [-0.13, 1.11, 42.84], [-7.85, 8.57, 40.99], [-0.13, 1.11, 39.48], [-7.85, 8.57, 37.64], [-0.13, 1.12, 37.3], [-7.85, 8.57, 35.37], [-0.13, 1.12, 35.02], [-7.84, 8.56, 33.17], [-0.11, 1.13, 31.63], [-7.81, 8.57, 29.33], [-0.18, 1.11, 29.42], [1.41, 5.58, 43.2], [-0.13, 4.09, 42.84], [1.41, 5.59, 40.99], [-0.13, 4.1, 39.48], [1.42, 5.59, 37.64], [-0.13, 4.1, 37.3], [1.42, 5.59, 35.37], [-0.13, 4.1, 35.02], [1.44, 5.58, 33.18], [-0.13, 4.06, 31.72], [1.39, 5.58, 29.85], [-0.14, 3.98, 29.65], [-1.67, 2.6, 43.2], [-0.13, 7.07, 42.84], [-1.68, 2.6, 40.99], [-0.13, 7.08, 39.48], [-1.67, 2.61, 37.64], [-0.13, 7.08, 37.3], [-1.67, 2.61, 35.37], [-0.13, 7.08, 35.02], [-1.67, 2.6, 33.19], [-0.13, 7.11, 31.73], [-1.71, 2.63, 29.28], [-0.11, 7.14, 29.64], [-1.67, 5.58, 43.2], [-3.22, 4.09, 42.84], [-1.68, 5.59, 40.99], [-3.22, 4.1, 39.48], [-1.67, 5.59, 37.64], [-3.22, 4.1, 37.3], [-1.67, 5.59, 35.37], [-3.22, 4.1, 35.02], [-1.69, 5.59, 33.18], [-3.24, 4.09, 31.65], [-1.64, 5.58, 29.86], [-3.17, 4.12, 29.47], [-1.67, 8.56, 43.2], [-3.22, 7.07, 42.84], [-1.68, 8.57, 40.99], [-3.22, 7.08, 39.48], [-1.67, 8.57, 37.64], [-3.22, 7.08, 37.3], [-1.67, 8.57, 35.37], [-3.22, 7.08, 35.02], [-1.69, 8.57, 33.18], [-3.26, 7.08, 31.63], [-1.66, 8.57, 29.55], [-3.21, 7.04, 29.43]], "relaxed_positions_A": [[-0.2, 6.24, 7.2], [-3.06, 9.03, 7.67], [0.18, 2.86, 7.66], [-5.22, 5.34, 7.65], [1.48, 5.25, 7.4], [-1.97, 6.84, 7.86], [-7.82, 6.84, 7.97], [-2.05, 4.0, 8.44], [-5.16, 10.0, 8.46], [-1.27, 1.63, 9.3], [-4.41, 7.59, 9.35], [-7.69, 5.66, 9.5], [-3.03, 2.6, 9.48], [-4.6, 5.59, 9.46], [-1.64, 5.65, 9.51], [-6.12, 8.58, 9.49], [1.69, 5.58, 9.39], [-4.76, 3.61, 9.67], [1.42, 3.63, 9.64], [-7.07, 7.2, 10.61], [-0.94, 7.19, 10.59], [-1.34, 4.57, 11.19], [-4.43, 10.52, 11.21], [-4.0, 5.85, 11.4], [2.13, 5.84, 11.37], [-3.1, 8.29, 11.46], [0.0, 2.32, 11.46], [-3.09, 4.24, 12.13], [-6.17, 10.19, 12.12], [-6.18, 6.11, 12.78], [0.0, 6.11, 12.78], [-5.25, 8.56, 12.87], [-2.17, 2.6, 12.87], [-4.84, 3.88, 13.06], [1.34, 3.88, 13.06], [-2.17, 7.23, 13.67], [-8.34, 7.23, 13.67], [-1.34, 4.83, 14.64], [-4.43, 10.8, 14.64], [-7.72, 8.8, 14.76], [-3.09, 5.82, 14.76], [-4.63, 8.8, 14.76], [-1.54, 8.8, 14.76], [-6.18, 11.78, 14.76], [-1.54, 2.84, 14.76], [-4.84, 6.81, 14.89], [1.34, 6.81, 14.89], [2.17, 4.41, 15.86], [-4.01, 4.41, 15.86], [-1.34, 7.76, 16.47], [-7.52, 7.76, 16.47], [-4.01, 9.04, 16.66], [-0.92, 3.08, 16.66], [-6.18, 5.53, 16.75], [0.0, 5.53, 16.75], [-3.09, 7.42, 17.41], [0.0, 1.46, 17.41], [-6.18, 9.31, 18.07], [-3.09, 3.35, 18.07], [-8.34, 5.8, 18.15], [-2.17, 5.8, 18.15], [-4.84, 7.08, 18.34], [1.34, 7.08, 18.34], [-5.25, 4.47, 18.95], [0.92, 4.47, 18.95], [-1.34, 8.03, 19.92], [-7.52, 8.03, 19.92], [1.54, 6.04, 20.05], [-3.09, 9.02, 20.05], [-7.72, 6.04, 20.05], [-4.63, 6.04, 20.05], [0.0, 3.06, 20.05], [-1.54, 6.04, 20.05], [-4.84, 10.0, 20.18], [-1.75, 4.04, 20.18], [-0.92, 1.64, 21.14], [-4.01, 7.61, 21.14], [-4.43, 5.0, 21.75], [1.75, 5.0, 21.75], [-7.1, 6.28, 21.95], [-0.92, 6.28, 21.95], [-6.18, 8.73, 22.03], [-3.09, 2.76, 22.03], [-6.06, 4.85, 22.89], [0.04, 4.65, 22.71], [0.12, 0.51, 23.27], [-3.19, 6.36, 23.36], [1.05, 3.07, 23.48], [-4.59, 4.02, 23.92], [-4.73, 10.31, 23.77], [-1.71, 4.21, 23.58], [-4.74, 6.96, 25.17], [-1.68, 1.68, 24.51], [-4.7, 6.03, 27.86], [1.66, 5.17, 25.42], [-1.67, 3.47, 25.41], [-6.12, 6.5, 26.5], [1.55, 3.18, 25.41], [-4.63, 9.75, 25.68], [-0.01, 6.36, 25.09], [-4.66, 3.8, 25.87], [-7.6, 7.14, 25.28], [-1.5, 7.49, 24.65], [-1.45, 5.3, 26.07], [-7.56, 6.06, 27.89], [-4.56, 9.08, 27.62], [-1.54, 2.9, 27.47], [1.58, 3.07, 27.5], [-1.49, 9.08, 27.79], [-0.24, 0.8, 26.79], [-2.9, 7.19, 26.75], [0.06, 5.69, 27.73], [-4.61, 6.04, 43.43], [-6.15, 4.55, 43.06], [-4.61, 6.04, 41.21], [-6.15, 4.55, 39.71], [-4.6, 6.04, 37.86], [-6.15, 4.55, 37.52], [-4.6, 6.04, 35.59], [-6.15, 4.55, 35.25], [-4.6, 6.05, 33.36], [-6.15, 4.55, 31.9], [-4.63, 6.03, 29.8], [-6.16, 4.53, 29.75], [-4.61, 9.02, 43.43], [-6.15, 7.53, 43.06], [-4.61, 9.02, 41.21], [-6.15, 7.53, 39.71], [-4.6, 9.02, 37.86], [-6.15, 7.53, 37.52], [-4.6, 9.02, 35.59], [-6.15, 7.53, 35.25], [-4.61, 9.02, 33.39], [-6.15, 7.59, 31.85], [-4.58, 9.04, 29.44], [-6.17, 7.6, 29.75], [-7.69, 6.04, 43.43], [-6.15, 10.51, 43.06], [-7.7, 6.04, 41.21], [-6.15, 10.51, 39.71], [-7.69, 6.04, 37.86], [-6.15, 10.51, 37.52], [-7.69, 6.04, 35.59], [-6.15, 10.51, 35.25], [-7.7, 6.05, 33.36], [-6.15, 10.47, 31.86], [-7.68, 6.02, 29.81], [-6.19, 10.48, 29.67], [-7.69, 9.02, 43.43], [0.03, 1.57, 43.06], [-7.7, 9.02, 41.21], [0.02, 1.57, 39.71], [-7.69, 9.02, 37.86], [0.03, 1.57, 37.52], [-7.69, 9.02, 35.59], [0.03, 1.57, 35.25], [-7.69, 9.02, 33.41], [0.04, 1.58, 31.86], [-7.66, 9.02, 29.32], [-0.02, 1.56, 29.65], [1.57, 6.04, 43.43], [0.03, 4.55, 43.06], [1.57, 6.04, 41.21], [0.02, 4.55, 39.71], [1.57, 6.04, 37.86], [0.03, 4.55, 37.52], [1.57, 6.04, 35.59], [0.03, 4.55, 35.25], [1.6, 6.04, 33.37], [0.03, 4.51, 31.96], [1.53, 6.02, 30.03], [0.0, 4.33, 29.96], [-1.52, 3.06, 43.43], [0.03, 7.53, 43.06], [-1.52, 3.06, 41.21], [0.02, 7.53, 39.71], [-1.52, 3.06, 37.86], [0.03, 7.53, 37.52], [-1.52, 3.06, 35.59], [0.03, 7.53, 35.25], [-1.51, 3.05, 33.41], [0.03, 7.55, 31.95], [-1.57, 3.03, 29.31], [0.06, 7.62, 29.88], [-1.52, 6.04, 43.43], [-3.06, 4.55, 43.06], [-1.52, 6.04, 41.21], [-3.07, 4.55, 39.71], [-1.52, 6.04, 37.86], [-3.06, 4.55, 37.52], [-1.52, 6.04, 35.59], [-3.06, 4.55, 35.25], [-1.53, 6.04, 33.38], [-3.06, 4.53, 31.88], [-1.48, 6.06, 30.06], [-2.98, 4.56, 29.7], [-1.52, 9.02, 43.43], [-3.06, 7.53, 43.06], [-1.52, 9.02, 41.21], [-3.07, 7.53, 39.71], [-1.52, 9.02, 37.86], [-3.06, 7.53, 37.52], [-1.52, 9.02, 35.59], [-3.06, 7.53, 35.25], [-1.52, 9.03, 33.39], [-3.07, 7.55, 31.88], [-1.52, 9.06, 29.63], [-3.04, 7.52, 29.67]], "largest_force_eV_per_A": 0.07}, "notes_on_the_results": {"warnings": ["The slab of SrAu₂O₄ carries a field, by which its levels are put 0.76 eV lower at the interface than in its middle. The values are less sure for that.", "Alone, the slab of SrAu₂O₄ has states deep in its gap, as a face that isn't fully reconstructed does. Its bare levels, the dipole and the work may therefore be far from a real surface's, and so may the line-up where the crystals hardly bond.", "The joined cell has rearranged, moving an atom of O in SrAu₂O₄ by 2.8 Å, and another search could end elsewhere.", "The crystals have begun to react or mix, and the values include that. These atoms have lost at least half of their shortest bonds to their own crystal, and are bonded to the other: 4 O of SrAu₂O₄ (from Au to Ta) and 1 Au of SrAu₂O₄ (from O to Ta)."]}, "run_times": ["structure search with the learned potential PET-MAD and D3 (208 atoms): 480 s on 16 vCPUs (AMD EPYC).", "r²SCAN+rVV10 potentials and edges of a bulk crystal in our DFT code (14 atoms): 7 s on 16 vCPUs (AMD EPYC).", "HSE06 band edges of a bulk crystal in our DFT code (14 atoms): 14 s on 16 vCPUs (AMD EPYC).", "r²SCAN+rVV10 relaxation of a slab in our DFT code, 6 runs (96 to 208 atoms): 158 to 3,905 s each on 16 vCPUs (Intel Xeon).", "r²SCAN+rVV10 single point of a slab in our DFT code, 2 runs (208 atoms): 605 to 630 s each on 60 vCPUs (Intel Xeon).", "r²SCAN+rVV10 single point of a slab in our DFT code, 3 runs (96 to 112 atoms): 234 to 272 s each on 16 vCPUs (Intel Xeon)."]}